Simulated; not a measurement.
{"property": "local vibrational modes of a defect", "host": "zinc-blende GaSb", "formula": "GaSb", "defect": "S on a site of Sb", "symbol": "S_Sb", "charge": "+1", "space_group_of_the_host": "F-43m", "series": ["Local modes of an atom on a site of Sb in zinc-blende GaSb", "Local modes of S_Sb in zinc-blende GaSb, by charge", "Local modes of S_Sb(+1) across hosts"], "method": "Every value is calculated by DFT, and not measured, in the plane-wave PAW program VASP 6.6.1, and is in the meta-GGA r²SCAN unless it's under another method's name. The cell has 64 sites, on the lattice of r²SCAN in our DFT code, with a shifted 2×2×2 k-mesh, a cutoff of 500 eV and the PAW files Ga_d_GW, S_GW and Sb_GW. Its charge has a uniform background, and its forces no correction for that. Each run began with a rough one in PBEsol, from neutral atoms, whose mismatch in charge can set off a BRMIX warning there. The form and spin that it starts from were the lowest at this charge in HSE06, in a search of many sites, shapes and spins in our DFT code, in which this charge is stable for some Fermi levels. That leaves out states whose carrier spreads into the host's bands. Such a search misses a lower form in about 4% of cases. r²SCAN relaxed that start, and moved the light atom (S#1) by ±0.02 Å along three axes. The other force constants began as the perfect supercell's in r²SCAN, with guessed springs for new bonds. Those that a local mode needs were then calculated, by further moves along it, until at least 95% of it lay along calculated moves. That analysis is by our own code. To compare methods, r²SCAN, the screened hybrid HSE06 and the GGAs PBEsol and RPBE were each set to relax the defect in a cell of 64 sites with one k-point, and to move it there along the highest of those modes, up to three (only the highest of a degenerate set), allowing for a small change in their shape. All keep that one lattice. Each method's own would change its values. There is no dispersion term, spin–orbit coupling, temperature or zero-point expansion of the lattice.", "lab_check": "For modes of heavier atoms, r²SCAN passed a check against 45 measured lines in semiconductors, with none in an oxide. It found no mode for one. Its harmonic values of the rest were 2.0% off on average and 9% at worst, and its changes between defects in one host were 8% off, with the right sign in 269 of the 270 that were over 3%. HSE06 was about 2% off, and PBEsol and RPBE 3 to 4% too low. Over both H and heavier atoms, 45 isotope shifts were 4.6% off. Most of the measured lines were read in abstracts, reviews and tables, and no mode in a gap of the host's bands was among them.", "known_error": "No larger cell was tried in this host. In silicon, a cell of this size with this k-mesh mostly gave wavenumbers up to 3% lower than one of 216 sites, and another structure for H beside Pt or Ag. Harder PAW files at 950 eV changed 115 defects' modes by 0.5% on average and 7% at most. Moving every atom changed three defects' by at most 0.2%. A mode near a band's edge can count as local in one cell and not in another, and one can be missed if it's weakly localised, above all in a gap, or if it lies mostly on a displaced neighbour. Under 1,000 cm⁻¹ HSE06's values, which come from its forces, are now and then rough. ", "definitions": "A local mode here lies outside the perfect crystal's phonon bands (over 1% above their top, or in a gap and 2.5% clear of them), and has at least 30% of its kinetic energy on the light atoms and their neighbours. The defect's other atoms may have modes of their own, which are given apart, and only where they were calculated and lie over 2% above the bands. The point group is that of the atoms within about 3 Å of the defect, to 0.05 Å. Modes that it makes degenerate are given as one, at their mean, since the cell's shape and its k-points can split them, and can lower the point group too. Wavenumbers are harmonic unless they're called anharmonic, and are for each element's commonest isotope. Whether a mode shows in infrared absorption or Raman scattering isn't calculated. A light atom's force constants and own wavenumbers are with every other atom held, along its three principal axes, and aren't lines of a spectrum. Its quartiles are those of the wavenumbers among which its kinetic energy along that axis is shared once all atoms move. Inside the host's bands these are rough, since they rest mostly on the perfect crystal's force constants, and are no sharp lines. A small v is a vacancy.", "structure_in_r²SCAN": {"shape": "One S lies on a 4-fold site of Sb, with 4 Ga at 2.55 to 2.56 Å.", "point_group": "Td", "atoms_Å": {"S#1": "0.000 0.000 0.000", "Ga#2": "1.474 -1.474 1.473", "Ga#3": "1.475 1.474 -1.475", "Ga#4": "-1.476 -1.477 -1.476", "Ga#5": "-1.477 1.477 1.477"}, "largest_force_left_eV/Å": 0.006}, "electrons_in_r²SCAN": {"net_spin_μB": 0, "least_gap_within_one_spin_at_the_k_point_eV": 0.92, "energies_of_other_net_spins_above_it_unrelaxed_with_64_sites_and_one_k_point_eV": {"2 μB": 0.86}}, "top_of_the_host's_phonon_bands_in_r²SCAN": "232 cm⁻¹, from the force constants of a perfect cell of 216 sites. Those lack the long-range field of the longest longitudinal optical waves, which may lie higher, or in a gap. Without that field a gap among the optical bands can also close, and a mode in it then isn't listed.", "local_modes": [{"r²SCAN_wavenumber_cm⁻¹": 169, "degeneracy": 1, "lies": "in the gap between the host's phonon bands, from 161 to 181 cm⁻¹", "motion": "It's mostly a motion of other atoms, with under a tenth of its kinetic energy on S#1.", "shares_of_its_kinetic_energy": {"Ga#5": 0.16, "Ga#3": 0.14, "Ga#2": 0.14, "Ga#4": 0.13}, "moves_for_a_longest_of_1": {"S#1": "0.05 0.01 0.04", "Ga#2": "0.55 -0.53 0.55", "Ga#3": "0.55 0.55 -0.54", "Ga#4": "-0.52 -0.53 -0.53", "Ga#5": "-0.57 0.57 0.59"}, "changes_of_bonds_with_those_moves": {"S#1–Ga#2": 0.89, "S#1–Ga#3": 0.93, "S#1–Ga#4": 0.97, "S#1–Ga#5": 1.0}, "by_method_with_64_sites_and_one_k_point_cm⁻¹": {"r²SCAN": 169, "HSE06": 173, "PBEsol": 165, "RPBE": 171}, "methods'_range_as_%_of_their_mean": 4.6}], "light_atoms_in_r²SCAN": [{"atom": "S#1", "neighbours_Å": {"Ga#2": 2.552, "Ga#3": 2.554, "Ga#4": 2.557, "Ga#5": 2.558}, "principal_axes": [{"axis": "0.27 -0.63 0.73", "force_constant_eV/Å²": 4.78, "own_wavenumber_cm⁻¹": 202, "quartiles_cm⁻¹": [180, 200, 220]}, {"axis": "0.88 0.47 0.08", "force_constant_eV/Å²": 4.73, "own_wavenumber_cm⁻¹": 201, "quartiles_cm⁻¹": [180, 200, 220]}, {"axis": "-0.40 0.62 0.68", "force_constant_eV/Å²": 4.69, "own_wavenumber_cm⁻¹": 200, "quartiles_cm⁻¹": [180, 200, 220]}]}], "bonds_by_method_with_64_sites_and_one_k_point_Å": {"mean from S#1 to Ga#2, Ga#3, Ga#4 and Ga#5": {"r²SCAN": 2.555, "HSE06": 2.558, "PBEsol": 2.549, "RPBE": 2.548}}, "host_crystal": {"primitive_cell_Å": ["3.0663 -3.0663 0.0000", "-3.0662 0.0000 -3.0659", "3.0663 3.0663 0.0000"], "supercell_matrices": {"64 sites": [[2, 4, 2], [2, 0, 2], [2, 0, -2]]}}, "run_times": ["r²SCAN relaxation, force constants and local modes, in VASP, in the small cell, on a 2×2×2 k-mesh (64 atoms): 6,724 s on 32 vCPUs (AMD EPYC).", "r²SCAN relaxation and displacements, in VASP, in the small cell (64 atoms): 1,473 s on 16 vCPUs (AMD EPYC).", "HSE06 relaxation and displacements, in VASP, in the small cell (64 atoms): 1,636 s on 32 vCPUs (AMD EPYC).", "PBEsol relaxation and displacements, in VASP, in the small cell (64 atoms): 601 s on 16 vCPUs (AMD EPYC).", "RPBE relaxation and displacements, in VASP, in the small cell (64 atoms): 373 s on 16 vCPUs (AMD EPYC).", "r²SCAN single point at another spin, in VASP, in the small cell (64 atoms): 150 s on 32 vCPUs (Intel Xeon)."]}